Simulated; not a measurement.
{"series": "Reactions with HBr in the gas: protolysis, by its H–Br, at a precursor's N(CH3)2", "what_changes": "the precursor, which may be a fragment of one or the product of its earlier exchanges, and may never have been made", "about": "These values are gathered from the members' own records, and the series may have further members that aren't given here. A pair of members is compared in the methods that have both. The methods disagree on it if two put it in opposite orders, each by more than any stated margin, and it's otherwise too close to tell if one is within that margin. Signs are counted likewise. A percentage is null where the mean size is within the margin. Agreement between methods doesn't show that they're right.", "quantities": [{"quantity": "the reaction's enthalpy at 298 K, in kJ/mol", "methods_and_checks": ["Single points in def2-TZVPD in PySCF, on ωB97X-D3(BJ) structures (or in a few cases ωB97X-V's) that the learned potential OrbMol-v2 proposed, with harmonic thermal terms. Each is one reaction of free molecules in the gas, which was listed by rule, and the pair may react faster in another way. Against measurements on small molecules, ωB97M-V missed three of our five marks. Its reaction enthalpies are off by 7 kJ/mol on average (8%) in 27 cases with no transition metal, which passed, and by 20 (24%) in 14 with one, which missed. Its 16 rates of abstraction are off threefold on average, which passed. Its 12 other rates are off twentyfold, and their changes between like cases by 106%, which missed. The worst are its only two of transition metals: Ti(NMe2)4 with NH3 is ten million times too slow, for no known reason, and Fe(CO)4 with H2, which changes spin, 20,000 times too fast. Its 20 activation energies are off by 7 kJ/mol (42%), which missed. In that order CCSD(T), which lacks that Ti case, is off by 6%, 16%, elevenfold, eightfold and 21%. Four more cases have no calculated rate. Nearly all the rates are of silanes and germanes, and none is of Mo, W, Ru, Rh or Ir, nor of an exchange between centres, a silylation, an addition to an oxo or a transfer of O."], "members": [{"member": "Al(N(CH3)2)3 + HBr → Al(N(CH3)2)2Br + HN(CH3)2", "note": "Its own record has doubts.", "ωB97M-V": -79.8, "PW6B95-D3(BJ)": -81.6, "PBE0-D3(BJ)": -84.5, "r²SCAN-D4": -80.6}, {"member": "Sc(N(CH3)2)3 + HBr → Sc(N(CH3)2)2Br + HN(CH3)2", "note": "Its own record has doubts.", "ωB97M-V": -132.3, "PW6B95-D3(BJ)": -134.2, "PBE0-D3(BJ)": -134.4, "r²SCAN-D4": -133.0}, {"member": "Si(CH3)3(N(CH3)2) + HBr → SiBr(CH3)3 + HN(CH3)2", "note": "Its own record has doubts.", "ωB97M-V": -51.0, "PW6B95-D3(BJ)": -55.3, "PBE0-D3(BJ)": -57.0, "r²SCAN-D4": -54.4}, {"member": "SiH(N(CH3)2)3 + HBr → SiHBr(N(CH3)2)2 + HN(CH3)2", "note": "Its own record has doubts.", "ωB97M-V": -35.0, "PW6B95-D3(BJ)": -41.2, "PBE0-D3(BJ)": -41.6, "r²SCAN-D4": -38.9}, {"member": "SiH3N(CH3)2 + HBr → SiH3Br + HN(CH3)2", "ωB97M-V": -36.2, "PW6B95-D3(BJ)": -39.4, "PBE0-D3(BJ)": -40.8, "r²SCAN-D4": -39.0}], "agreement": {"margin": 4.0, "all methods": {"on_each_member's_sign": {"agree": 5, "disagree": 0}, "on_each_pair's_order": {"agree": 9, "disagree": 0, "too_close_to_tell": 1}}, "PW6B95-D3(BJ) against ωB97M-V": {"on_each_member's_sign": {"agree": 5, "disagree": 0}, "on_each_pair's_order": {"agree": 9, "disagree": 0, "too_close_to_tell": 1}, "mean_difference": -3.48, "mean_absolute_difference_as_percent_of_the_mean_size": 5.2, "mean_absolute_difference_in_changes_between_members_as_percent_of_their_mean_size": 4.7}, "PBE0-D3(BJ) against ωB97M-V": {"on_each_member's_sign": {"agree": 5, "disagree": 0}, "on_each_pair's_order": {"agree": 9, "disagree": 0, "too_close_to_tell": 1}, "mean_difference": -4.8, "mean_absolute_difference_as_percent_of_the_mean_size": 7.2, "mean_absolute_difference_in_changes_between_members_as_percent_of_their_mean_size": 4.4}, "r²SCAN-D4 against ωB97M-V": {"on_each_member's_sign": {"agree": 5, "disagree": 0}, "on_each_pair's_order": {"agree": 9, "disagree": 0, "too_close_to_tell": 1}, "mean_difference": -2.32, "mean_absolute_difference_as_percent_of_the_mean_size": 3.5, "mean_absolute_difference_in_changes_between_members_as_percent_of_their_mean_size": 3.8}}}, {"quantity": "the enthalpy of the fastest path's highest saddle over the free reactants at 298 K, in kJ/mol", "methods_and_checks": ["Single points in def2-TZVPD in PySCF, on ωB97X-D3(BJ) structures (or in a few cases ωB97X-V's) that the learned potential OrbMol-v2 proposed, with harmonic thermal terms. Each is one reaction of free molecules in the gas, which was listed by rule, and the pair may react faster in another way. Against measurements on small molecules, ωB97M-V missed three of our five marks. Its reaction enthalpies are off by 7 kJ/mol on average (8%) in 27 cases with no transition metal, which passed, and by 20 (24%) in 14 with one, which missed. Its 16 rates of abstraction are off threefold on average, which passed. Its 12 other rates are off twentyfold, and their changes between like cases by 106%, which missed. The worst are its only two of transition metals: Ti(NMe2)4 with NH3 is ten million times too slow, for no known reason, and Fe(CO)4 with H2, which changes spin, 20,000 times too fast. Its 20 activation energies are off by 7 kJ/mol (42%), which missed. In that order CCSD(T), which lacks that Ti case, is off by 6%, 16%, elevenfold, eightfold and 21%. Four more cases have no calculated rate. Nearly all the rates are of silanes and germanes, and none is of Mo, W, Ru, Rh or Ir, nor of an exchange between centres, a silylation, an addition to an oxo or a transfer of O."], "members": [{"member": "Si(CH3)3(N(CH3)2) + HBr → SiBr(CH3)3 + HN(CH3)2", "note": "Its own record has doubts.", "ωB97M-V": 3.7, "PW6B95-D3(BJ)": 1.4, "PBE0-D3(BJ)": -2.5, "r²SCAN-D4": 0.9}, {"member": "SiH(N(CH3)2)3 + HBr → SiHBr(N(CH3)2)2 + HN(CH3)2", "note": "Its own record has doubts.", "ωB97M-V": -19.9, "PW6B95-D3(BJ)": -23.2, "PBE0-D3(BJ)": -26.2, "r²SCAN-D4": -22.6}], "agreement": {"margin": 4.0, "all methods": {"on_each_member's_sign": {"agree": 1, "disagree": 0, "too_close_to_tell": 1}, "on_each_pair's_order": {"agree": 1, "disagree": 0}}, "PW6B95-D3(BJ) against ωB97M-V": {"on_each_member's_sign": {"agree": 1, "disagree": 0, "too_close_to_tell": 1}, "on_each_pair's_order": {"agree": 1, "disagree": 0}, "mean_difference": -2.8, "mean_absolute_difference_as_percent_of_the_mean_size": 23.7, "mean_absolute_difference_in_changes_between_members_as_percent_of_their_mean_size": 4.2}, "PBE0-D3(BJ) against ωB97M-V": {"on_each_member's_sign": {"agree": 1, "disagree": 0, "too_close_to_tell": 1}, "on_each_pair's_order": {"agree": 1, "disagree": 0}, "mean_difference": -6.25, "mean_absolute_difference_as_percent_of_the_mean_size": 53.0, "mean_absolute_difference_in_changes_between_members_as_percent_of_their_mean_size": 0.4}, "r²SCAN-D4 against ωB97M-V": {"on_each_member's_sign": {"agree": 1, "disagree": 0, "too_close_to_tell": 1}, "on_each_pair's_order": {"agree": 1, "disagree": 0}, "mean_difference": -2.75, "mean_absolute_difference_as_percent_of_the_mean_size": 23.3, "mean_absolute_difference_in_changes_between_members_as_percent_of_their_mean_size": 0.4}}}]}